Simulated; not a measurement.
{"reaction": "CoCp(CO) + Si2H6 → Co(SiH3)2Cp(CO)", "what": "Oxidative addition in the gas: the metal inserts into the Si–SiH3 bond of Si2H6.", "abbreviations": {"Cp": "cyclopentadienyl, C5H5"}, "about": "One reaction of two uncharged molecules in the gas. The first is a precursor for atomic layer or chemical vapour deposition, a fragment of one or the product of its earlier exchanges, and the other a co-reactant, etchant, by-product or radical that it may meet. Such reactions run where doses overlap, and are only analogues of those on a surface. The reaction was listed by rule, so the same pair may react faster in another way, and its molecules may never have been made. Each is taken as a monomer, though some, such as BH3 and many of Al's, dimerise. Formulas show which atoms are joined, and no multiple bonds.", "method": {"program": "PySCF 2.15.1, in Gaussian basis sets with density fitting. Elements beyond Kr have scalar-relativistic core potentials, and lighter ones no relativity.", "search": "The learned potential OrbMol-v2 searched each molecule's shapes, conformers and spins. It sought the path from random guesses with the bonds half made, and by drawing the free molecules together, and followed each saddle down on both sides. Isomers of one complex are taken to interconvert freely.", "structures": "The lowest few forms of each molecule and the lowest path's saddles were relaxed in ωB97X-D3(BJ), in def2-TZVP with def2-SVP on C and H. So were that path's intermediates, and the reactants' complex and the deepest one where the potential binds them by over 34 kJ/mol, in one whole spin. That functional also gave the harmonic vibrations (by finite differences), the dipoles, the Mayer bond orders and the Hirshfeld charges, whose free atoms are spherical, spin-restricted Hartree–Fock ones.", "energies": "Single points on those structures in def2-TZVPD, with no counterpoise correction. ωB97M-V is the main method, and each molecule has the spin that is lowest in it. Open shells are unrestricted, and so is a singlet saddle, pair's complex or molecule with a partly filled d shell, where ωB97X-D3(BJ) finds that lower. Those states were tested for stability only in that functional, from which the others start. The d⁰ molecules of Cr, Ru and Os were tested too, unless a doubt says otherwise, but are taken as open shells only where all four functionals prefer that by 8 kJ/mol or more, since exact exchange favours it. Other singlet molecules are restricted and untested. r²SCAN has no exact exchange, and usually puts barriers too low. Spin–orbit coupling is left out, but for the levels of free O, OH and halogen atoms, which are from separate first-order PBE0 runs in our DFT code.", "thermal_terms": "Ideal gases at 1 bar, of rigid rotors with unscaled harmonic vibrations, each in one conformer. The entropy of modes under about 100 cm⁻¹ is damped by Grimme's formula. All the methods share these terms."}, "known_errors": ["Against measurements on small molecules, ωB97M-V missed three of our five marks. Its reaction enthalpies are off by 7 kJ/mol on average (8%) in 27 cases with no transition metal, which passed, and by 20 (24%) in 14 with one, which missed. Its 16 rates of abstraction are off threefold on average, which passed. Its 12 other rates are off twentyfold, and their changes between like cases by 106%, which missed. The worst are its only two of transition metals: Ti(NMe2)4 with NH3 is ten million times too slow, for no known reason, and Fe(CO)4 with H2, which changes spin, 20,000 times too fast. Its 20 activation energies are off by 7 kJ/mol (42%), which missed. In that order CCSD(T), which lacks that Ti case, is off by 6%, 16%, elevenfold, eightfold and 21%. Four more cases have no calculated rate. Nearly all the rates are of silanes and germanes, and none is of Mo, W, Ru, Rh or Ir, nor of an exchange between centres, a silylation, an addition to an oxo or a transfer of O.", "In 47 random cases with a rate, most of them small, a separate search from other random starts gave one over ten times higher in 1 (2%), by 300,000 times, and over ten times lower in 2.", "DFT refines only the potential's lowest saddle for a stage, unless that fails. "], "molecules": {"CoCp(CO)": {"spin": "triplet", "charges_e": ["Co +0.15"], "dipole_D": 1.0, "symmetry_number": 1}, "Si2H6": {"spin": "singlet", "reacting_bonds": ["Si–Si 2.33 Å, order 0.95"], "charges_e": ["Si +0.20"], "dipole_D": 0.0, "symmetry_number": 6}, "Co(SiH3)2Cp(CO)": {"spin": "singlet", "reacting_bonds": ["Co–Si 2.24 Å, order 0.76", "Co–Si 2.23 Å, order 0.75"], "charges_e": ["Co -0.06"], "dipole_D": 3.73, "symmetry_number": 1}}, "the_parted_bond_in_the_product": "Si–Si 2.89 Å, order 0.14", "reaction_enthalpy_at_298_K_kJ_mol": {"ωB97M-V": -110.2, "PW6B95-D3(BJ)": -101.1, "PBE0-D3(BJ)": -107.9, "r²SCAN-D4": -163.7, "range": "62.6 kJ/mol, 52% of their mean size", "signs": "agree"}, "of_which_zero_point_kJ_mol": 15.3, "reaction_entropy_at_298_K_J_mol_K": -191.6, "ωB97M-V_reaction_free_energy_at_1_bar_kJ_mol": {"100 °C": -38.5, "200 °C": -19.1, "300 °C": 0.1, "400 °C": 19.2}, "paths": [{"whole_spin": "singlet", "tries": 264, "path": "None was found, which doesn't show that the reaction is slow."}, {"whole_spin": "triplet", "tries": 288, "path": "None was found, which doesn't show that the reaction is slow.", "lowest_complexes_found": [{"what": "an intermediate with both the old and the new bonds", "enthalpy_over_the_free_reactants_at_298_K_kJ_mol": {"ωB97M-V": -34.2, "PW6B95-D3(BJ)": -37.6, "PBE0-D3(BJ)": -37.8, "r²SCAN-D4": -47.2, "range": "13.0 kJ/mol, 33% of their mean size", "signs": "agree"}, "entropy_at_298_K_J_mol_K": -158.9, "parting": ["Si–Si 2.31 Å, order 0.91"], "forming": ["Co–Si 2.63 Å, order 0.26", "Co–Si 2.63 Å, order 0.26"], "other_bonds_between_the_two": ["Co–H 1.90 Å, order 0.18", "Co–H 1.90 Å, order 0.18"], "charge_on_the_first_reactants_atoms_e": -0.07, "spin_on_them": 1.93}]}], "run_times": ["search over shapes, conformers and spins, with the learned potential OrbMol-v2, 3 runs (8 to 21 atoms): 16 to 142 s each on 4 vCPUs (AMD EPYC, Intel Xeon).", "ωB97X-D3(BJ) relaxations and vibrations, and single points in four functionals, in PySCF, 2 runs (13 to 21 atoms): 1,400 to 5,662 s each on 8 vCPUs (AMD EPYC).", "ωB97X-D3(BJ) relaxations and vibrations, and single points in four functionals, in PySCF (8 atoms): 60 s on 4 vCPUs (AMD EPYC).", "search for a reaction's path, with the learned potential OrbMol-v2, 4 runs (21 atoms): 856 to 1,585 s each on 16 vCPUs (AMD EPYC).", "ωB97X-D3(BJ) relaxation of a complex, its vibrations, and single points in four functionals, in PySCF (21 atoms): 3,823 s on 8 vCPUs (AMD EPYC)."]}